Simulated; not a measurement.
{"subject": "a clean grain boundary", "material": "Ge (diamond)", "boundary": "Σ7 (111) twist boundary", "method": "Plane-wave PAW DFT in our DFT code, at 0 K, without vibrations or spin–orbit coupling. The cell is a periodic bicrystal of 140 atoms, with two equivalent boundaries about 17 Å apart. r²SCAN relaxed its atoms (to 0.01 eV/Å, from a shaken start in place of the program's test for saddles) and its third vector, with the other two held at r²SCAN's bulk lattice. The boundary's energy is the bicrystal's excess over the perfect crystal, on the same k-points in the plane. The work of separation is the energy to part one boundary into two faces in the same repeat, so it has no plastic work and no larger reconstruction. The faces are as the cut leaves them, and may keep part of the boundary. r²SCAN relaxed the faces on a coarser mesh, and their energy is on the bicrystal's. The values in HSE06 and PBEsol are single points on r²SCAN's structures, scaled evenly to each method's own bulk volume. The bicrystal's mesh has 4 k-points (3 in HSE06), a Gaussian smearing of 0.01 eV is extrapolated to none, and the smooth cutoff's middle is 450 eV in r²SCAN, 300 eV in HSE06 and 450 eV in PBEsol. The search for lower electronic states was on for these energies.", "search": "Potentials only proposed the structures. 7,078 trials, many with annealing, varied the grains' slide and the boundary's number of atoms, in one coincidence cell alone. Most ran on Tersoff's and Kumagai's potentials for silicon, scaled to this lattice, and the learned potential PET-MAD ranked the best. The first two searches, which were independent, ended on the same energy. r²SCAN relaxed 3 candidates, and this is the lowest that ended soundly, or the simplest within 0.003 J/m² plus 0.7% of it. The cut is the weakest that the potential found among 86 flat and wavy ones, with the two weakest compared in r²SCAN.", "lab_check": "Our energies of semiconductors' boundaries have no lab check, as we found no usable measurement in Si or Ge.", "our_tests": "These are of samples from all our crystals. Of 62 boundaries searched again, about three times as long and from other seeds, 4 fell by 3 to 5% in energy and no other by over 1%. In 30, grains 1.7 times as thick changed the energy by 1.3% on average (at most 6.5%), and the excess volume by 0.03 Å (10% of its mean). Relaxing 13 again, with no symmetry and the program's own tolerances and test for saddles, left 12 within 0.5%, while one grain of the other transformed. On six, VASP's r²SCAN was within 3% of our DFT code's in the work of separation, and in the energy within 4%, or 0.003 J/m² for a twin of 0.02.", "doubts": ["Its work of separation is an upper bound, as a larger repeat or a further search may find a weaker cut.", "Some of these results are doubtful; see the notes after them."], "geometry": {"disorientation_deg": 38.2, "lower_grain's_directions": {"x": "[3-2-1]", "y": "[14-5]"}, "r²SCAN_lattice_constants_A": [5.677, 5.677, 5.677], "in_series": ["twist on (111), at 38.2° (the twist angle)"]}, "boundary_energy_J_m2": {"r²SCAN": 0.516, "HSE06": 0.506, "PBEsol": 0.446}, "work_of_separation_J_m2": {"r²SCAN": 1.92, "HSE06": 1.93, "PBEsol": 1.73}, "agreement": "The methods agree on the sign of the boundary's energy, and span 14% of r²SCAN's value. The methods agree on the sign of the work of separation, and span 10% of r²SCAN's value.", "r²SCAN_plain_faces": {"about": "r²SCAN relaxed the perfect crystal's slab, 14 Å thick or more and in its smallest repeat, at the flat cut on this plane that the potential found weakest. Where the grains' planes differ, it's the mean of their two slabs. The work to those faces is the work of that cleaving less the boundary's energy.", "work_of_cleaving_the_perfect_crystal_J_m2": 2.6, "work_of_separation_to_those_faces_J_m2": 2.08}, "r²SCAN_form": {"about": "A bond joins atoms within 3.07 Å. An atom is disturbed if its nearest shells, of twelve or more atoms, lie, as a root mean square, over a tenth of the shortest bond from their places in either grain. A hole's radius is the distance from its middle to the nearest nucleus. Counts are for one boundary.", "excess_volume_A3_per_A2": 0.17, "repeat_in_coincidence_cells": 1, "repeat's_area_A2": 97.7, "the_boundary's_plane_is": "no mirror or glide plane", "disturbed_atoms_per_nm2": 42.0, "net_bonds_missing_per_nm2": 0.0, "bonds_cut_in_separation_per_nm2": 11.3, "shortest_distances_A": {"bicrystal": {"Ge–Ge": 2.38}, "bulk": {"Ge–Ge": 2.46}}, "roomiest_hole's_radius_A": {"bicrystal": 2.7, "bulk": 2.46}}, "r²SCAN_sites": {"about": "The 12 most disturbed of the boundary's unlike sites, and then the bulk's.", "columns": ["element", "height_over_the_boundary_A", "in_each_repeat", "bonds", "shortest_bond_A", "mean_bond_A", "voronoi_volume_A3", "bader_charge_e"], "rows": [["Ge", 0.81, 2, 4, 2.41, 2.45, 23.9, -0.03], ["Ge", 0.69, 2, 4, 2.38, 2.45, 23.2, -0.01], ["Ge", 0.64, 2, 4, 2.44, 2.46, 23.8, 0.01], ["Ge", 0.39, 2, 4, 2.45, 2.47, 24.5, 0.0], ["Ge", 0.38, 2, 4, 2.38, 2.45, 23.4, -0.04], ["Ge", 0.45, 2, 4, 2.4, 2.46, 23.8, 0.0], ["Ge", 0.46, 2, 4, 2.4, 2.44, 22.7, 0.02], ["Ge", 3.05, 2, 4, 2.43, 2.45, 23.3, -0.03], ["Ge", 2.87, 2, 4, 2.45, 2.48, 23.7, 0.01], ["Ge", 3.05, 2, 4, 2.45, 2.46, 23.1, -0.01], ["Ge", 3.03, 2, 4, 2.44, 2.46, 23.1, -0.01], ["Ge", 2.84, 2, 4, 2.44, 2.47, 23.5, 0.01], ["Ge", "bulk", null, 4, 2.46, 2.46, 22.9, 0.0]]}, "band_edges_eV": {"about": "The bicrystal's levels are of its sampled k-points alone, which can miss their extremes by tenths of an eV, and a level within about 0.05 eV of an edge can't be told from it. The grains' edges are the perfect crystal's, aligned by the potentials at the atoms in their middles, and where the grains differ, the edge nearer to midgap is taken, and their offset alone narrows the cell's gap. A level beyond its edge, or a gap wider than the crystal's, comes from that sampling or the thin grains, and means only that no level was found in the gap there.", "r²SCAN": {"gap": 0.31, "the_perfect_crystal's_gap": 0.35, "highest_filled_level_over_the_valence_edge": -0.01, "lowest_empty_level_over_the_conduction_edge": -0.06}, "HSE06": {"gap": 0.66, "the_perfect_crystal's_gap": 0.72, "highest_filled_level_over_the_valence_edge": -0.03, "lowest_empty_level_over_the_conduction_edge": -0.09}}, "r²SCAN_other_forms": [{"repeat_in_coincidence_cells": 1, "boundary_energy_J_m2": 0.533, "excess_volume_A3_per_A2": 0.17}, {"repeat_in_coincidence_cells": 1, "boundary_energy_J_m2": 0.638, "excess_volume_A3_per_A2": 0.14}], "r²SCAN_structure": {"about": "The relaxed bicrystal, in Cartesian Å. One boundary lies at z = 16.61, and the other at about 0.", "cell": [[10.62, 0.0, 0.0], [5.31, 9.197, 0.0], [-1.52, 3.957, 33.118]], "atoms": ["Ge 11.75 2.11 0.43", "Ge 4.15 5.08 0.44", "Ge 6.49 7.40 0.50", "Ge 7.60 3.16 0.50", "Ge 4.47 0.16 0.69", "Ge 12.96 8.50 0.74", "Ge 10.89 7.13 0.86", "Ge 3.87 4.87 2.90", "Ge 11.47 2.19 2.91", "Ge 7.62 3.44 2.95", "Ge 6.75 7.45 2.97", "Ge 4.53 0.80 3.07", "Ge 13.57 8.77 3.11", "Ge 10.63 6.24 3.11", "Ge 12.18 4.42 3.71", "Ge 8.31 5.69 3.73", "Ge 5.31 3.05 3.74", "Ge 9.18 1.75 3.77", "Ge 7.57 9.61 3.85", "Ge 4.52 7.02 3.87", "Ge 11.37 8.35 4.09", "Ge 12.15 4.40 6.20", "Ge 8.32 5.67 6.22", "Ge 5.31 3.06 6.22", "Ge 9.15 1.76 6.24", "Ge 7.57 9.62 6.30", "Ge 4.54 7.00 6.32", "Ge 11.37 8.34 6.48", "Ge 3.03 2.64 7.05", "Ge 9.88 3.96 7.06", "Ge 6.87 1.37 7.10", "Ge 6.06 5.24 7.11", "Ge 5.31 9.19 7.11", "Ge 9.06 7.84 7.12", "Ge 12.90 6.55 7.15", "Ge 3.03 2.65 9.50", "Ge 6.87 1.36 9.54", "Ge 9.87 3.96 9.55", "Ge 5.31 9.20 9.55", "Ge 9.06 7.83 9.56", "Ge 6.05 5.24 9.59", "Ge 12.90 6.55 9.61", "Ge 9.87 10.05 10.18", "Ge 0.77 2.19 10.34", "Ge 13.67 8.77 10.36", "Ge 6.78 7.44 10.42", "Ge 10.62 6.14 10.43", "Ge 7.61 3.53 10.44", "Ge 3.78 4.80 10.46", "Ge 9.87 10.04 12.57", "Ge 0.79 2.18 12.79", "Ge 13.67 8.78 12.81", "Ge 6.75 7.45 12.88", "Ge 10.62 6.15 12.92", "Ge 7.62 3.51 12.92", "Ge 3.75 4.78 12.95", "Ge 7.67 9.62 13.55", "Ge 5.30 2.96 13.55", "Ge 11.40 8.40 13.58", "Ge 9.18 1.75 13.68", "Ge 8.31 5.76 13.71", "Ge 4.46 7.01 13.75", "Ge 1.44 4.33 13.75", "Ge 5.04 2.07 15.79", "Ge 8.28 9.89 15.91", "Ge 11.46 9.04 15.97", "Ge 8.33 6.04 16.15", "Ge 14.75 11.00 16.16", "Ge 1.16 4.12 16.22", "Ge 4.18 7.09 16.23", "Ge 6.47 10.99 16.99", "Ge 9.49 8.03 17.00", "Ge 9.45 4.12 17.06", "Ge 13.64 9.08 17.07", "Ge 6.16 6.07 17.25", "Ge 2.97 5.22 17.29", "Ge 5.04 3.84 17.42", "Ge 6.75 10.78 19.45", "Ge 9.77 8.11 19.48", "Ge 13.61 9.36 19.52", "Ge 9.19 4.17 19.53", "Ge 6.09 6.71 19.64", "Ge 2.36 5.49 19.66", "Ge 5.29 2.96 19.66", "Ge 9.05 10.33 20.27", "Ge 12.92 11.62 20.29", "Ge 5.30 8.97 20.29", "Ge 12.06 7.66 20.34", "Ge 0.80 3.73 20.41", "Ge 8.37 6.33 20.42", "Ge 4.56 5.07 20.64", "Ge 9.08 10.31 22.76", "Ge 5.30 8.98 22.77", "Ge 12.92 11.62 22.77", "Ge 12.10 7.67 22.81", "Ge 0.78 3.71 22.86", "Ge 8.36 6.34 22.88", "Ge 4.56 5.06 23.03", "Ge 11.37 9.89 23.59", "Ge 7.56 8.56 23.61", "Ge 4.56 11.17 23.65", "Ge 3.76 7.27 23.66", "Ge 10.64 5.89 23.67", "Ge 6.86 4.58 23.71", "Ge 3.04 3.26 23.73", "Ge 11.37 9.89 26.05", "Ge 7.55 8.57 26.07", "Ge 3.77 7.27 26.10", "Ge 10.65 5.88 26.11", "Ge 4.54 11.18 26.13", "Ge 6.85 4.59 26.17", "Ge 3.04 3.27 26.19", "Ge 9.85 8.10 26.74", "Ge 6.05 6.81 26.90", "Ge 3.01 9.44 26.92", "Ge 2.31 5.49 26.97", "Ge 6.80 10.74 27.00", "Ge 9.11 4.17 27.00", "Ge 10.64 12.04 27.01", "Ge 9.85 8.08 29.13", "Ge 6.04 6.82 29.35", "Ge 2.99 9.42 29.36", "Ge 2.35 5.49 29.44", "Ge 9.11 4.19 29.48", "Ge 6.80 10.73 29.48", "Ge 10.67 12.02 29.50", "Ge 9.12 10.20 30.11", "Ge 1.43 7.66 30.12", "Ge 8.32 6.44 30.13", "Ge 5.22 8.98 30.24", "Ge 0.80 3.79 30.26", "Ge 4.64 5.05 30.30", "Ge 12.97 11.57 30.33", "Ge 9.37 9.31 32.36", "Ge 11.44 7.93 32.48", "Ge 8.25 7.08 32.52", "Ge 0.77 4.07 32.71", "Ge 4.96 9.03 32.72", "Ge 4.92 5.12 32.78", "Ge 13.25 11.36 32.79"]}, "notes_on_the_results": {"doubts": ["The grains are distorted even in their middles (an atom's neighbours lie up to 0.14 Å from their places), so the two boundaries interact. ", "Its other forms may differ from it only in their grains' thickness."]}, "run_times": ["search for the boundary's low forms, on Tersoff's potential for silicon (in LAMMPS) and the learned potential PET-MAD, 2 runs: 1,510 to 1,922 s each on 16 vCPUs (AMD EPYC).", "search for the boundary's low forms, on Kumagai's potential for silicon (in LAMMPS) and the learned potential PET-MAD, 2 runs: 1,462 to 1,983 s each on 16 vCPUs (AMD EPYC, Intel Xeon).", "r²SCAN relaxation of the bulk, in our DFT code (2 atoms): 6 s on 16 vCPUs (AMD EPYC).", "r²SCAN relaxation of one form of the boundary, with single points of it and of the perfect crystal, in our DFT code, 3 runs (140 to 154 atoms): 176 to 386 s each on 16 vCPUs (Intel Xeon).", "r²SCAN single points of the bicrystal and the perfect crystal, in our DFT code (140 atoms): 2,401 s on 16 vCPUs (Intel Xeon).", "search for the weakest cut, on the learned potential PET-MAD (140 atoms): 174 s on 16 vCPUs (AMD EPYC).", "r²SCAN relaxation and single point of the cleaved cell, in our DFT code, 2 runs (140 atoms): 881 to 5,760 s each on 16 vCPUs (AMD EPYC, Intel Xeon).", "HSE06 relaxation of the bulk, in our DFT code (2 atoms): 26 s on 16 vCPUs (AMD EPYC).", "HSE06 single points of the bicrystal and the perfect crystal, in our DFT code (140 atoms): 72 s on one H100.", "HSE06 single point of the cleaved cell, in our DFT code (140 atoms): 74 s on one H100.", "PBEsol relaxation of the bulk, in our DFT code (2 atoms): 5 s on 16 vCPUs (AMD EPYC).", "PBEsol single points of the bicrystal and the perfect crystal, in our DFT code (140 atoms): 20 s on one H100.", "PBEsol single point of the cleaved cell, in our DFT code (140 atoms): 20 s on one H100.", "r²SCAN single points of the bicrystal and the perfect crystal, in our DFT code, 2 runs (140 to 154 atoms): 19 to 21 s each on one H100.", "search for the perfect crystal's weakest flat cut, on the learned potential PET-MAD (10 atoms): 21 s on 8 vCPUs (AMD EPYC).", "r²SCAN relaxation and single point of the cleaved cell, in our DFT code (10 atoms): 130 s on 8 vCPUs (AMD EPYC)."]}